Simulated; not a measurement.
{"series": "Adsorption of BuOH on metals with adsorbed O", "what_changes": "the metal, with its usual cover of O", "about": "These values are gathered from the members' own records, and the series may have further members that aren't given here. A pair of members is compared in the methods that have both. The methods disagree on it if two put it in opposite orders, each by more than any stated margin, and it's otherwise too close to tell if one is within that margin. Signs are counted likewise. A percentage is null where the mean size is within the margin. Agreement between methods doesn't show that they're right.", "quantities": [{"quantity": "adsorption energy, in eV", "methods_and_checks": ["Plane-wave PAW DFT, with one adsorbate in a periodic slab's cell. A learned potential proposed the poses, r²SCAN+rVV10 relaxed the best, and the other functionals took its lowest structure, which they relaxed again on metals and left as it was elsewhere, so another form may be lower in them. Each value is for the lowest structure found in which the adsorbate stays whole, counted from the clean slab and the free adsorbate, and is negative for binding. A member that reacted in every start, or in effect in its lowest structure, is missing. Reactions weren't searched for and no barrier was calculated, so a member with no remark on a lower product may be only metastable too. Members can also differ in their cell, as each one's coverage shows, and unlike surfaces in their slab's thickness and in how fully they're ended."], "members": [{"member": "Mo(110), with half a layer of O in threefold hollows (2×1)", "note": "0.9 per nm²; O bonded to the surface's Mo at 2.36 Å; its class is unchecked against measurements", "r²SCAN+rVV10": -1.26, "rev-vdW-DF2": -1.07, "vdW-DF2": -0.92}, {"member": "Ru(0001), with a quarter layer of O in hcp hollows (2×2)", "note": "1.0 per nm²; O bonded to the surface's Ru at 2.24 Å, hydrogen-bonded; its class is unchecked against measurements", "r²SCAN+rVV10": -1.41, "rev-vdW-DF2": -1.19, "vdW-DF2": -1.01}, {"member": "W(110), with half a layer of O in threefold hollows (2×1)", "note": "0.9 per nm²; O bonded to the surface's W at 2.23 Å; its class is unchecked against measurements", "r²SCAN+rVV10": -1.2, "rev-vdW-DF2": -1.04, "vdW-DF2": -0.89}], "agreement": {"margin": 0.05, "all methods": {"on_each_member's_sign": {"agree": 3, "disagree": 0}, "on_each_pair's_order": {"agree": 2, "disagree": 0, "too_close_to_tell": 1}}, "rev-vdW-DF2 against r²SCAN+rVV10": {"on_each_member's_sign": {"agree": 3, "disagree": 0}, "on_each_pair's_order": {"agree": 2, "disagree": 0, "too_close_to_tell": 1}, "mean_difference": 0.19, "mean_absolute_difference_as_percent_of_the_mean_size": 14.7, "mean_absolute_difference_in_changes_between_members_as_percent_of_their_mean_size": 28.6}, "vdW-DF2 against r²SCAN+rVV10": {"on_each_member's_sign": {"agree": 3, "disagree": 0}, "on_each_pair's_order": {"agree": 2, "disagree": 0, "too_close_to_tell": 1}, "mean_difference": 0.35, "mean_absolute_difference_as_percent_of_the_mean_size": 27.1, "mean_absolute_difference_in_changes_between_members_as_percent_of_their_mean_size": 42.9}}}]}